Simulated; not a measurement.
{"formula": "MgPd6Pt", "space_group": "Fm-3m", "property": "orbital make-up of the electronic states", "method": {"name": "r²SCAN, with Löwdin's projections of the states", "program": "our DFT code", "known_error": "In our tests on 61 crystals, our DFT code and VASP agreed within 0.05 eV on a centre and 1 point on a share nine times in ten, but another choice of orbitals often changes a share by 10 to 60% of itself, and typically moves a centre by 0.1 eV, or by 0.3 for an early metal's d and 0.7 for a metal's p."}, "notes": ["Our DFT code projects the states on free atoms' orbitals, made orthogonal by Löwdin's method, and our own script averages over energy, so counts and shares are approximate.", "A shell's centre is the mean energy of the middle 80% of its filled states, over all its element's atoms, and its marks are the means around their 10% and 90% points. Its count includes its share of the bonds, so a formally empty shell has one too.", "Energies are from the Fermi level, and states are counted down to −12 eV. A shell may have gaps between its marks, so its centre is a mean and needn't be a level. Weight in a distant band can pull a mark far out, and the centre too.", "Densities of states are of both spins, and are converged to about 5%, except beside narrow peaks and in dips. Those at the Fermi level are averaged over about 0.1 eV, so beside a steep edge they take in its tail.", "The rest of the states lies in shells that aren't named, such as most elements' outer s, or in no orbital, as between the atoms. Most metals' empty p shells aren't projected on, so their neighbours' counts and shares take in part of that weight.", "These states are calculated without spin–orbit coupling, which would split Pt 5d."], "structure": {"cell": {"a": 7.825}, "sites": [["Mg", "4a", 0, 0, 0], ["Pd", "24d", 0, 0.25, 0.25], ["Pt", "4b", 0.5, 0.5, 0.5]], "relaxed_in": "r²SCAN", "starting_structure": "a guess, made by putting other elements into another crystal's structure, and relaxing or resizing it with learned potentials"}, "values": {"filled_shells": {"Pd 4d": {"electrons_per_atom": 9.4, "centre_eV": -2.64, "lower_mark_eV": -4.7, "upper_mark_eV": -0.6}, "Pt 5d": {"electrons_per_atom": 8.9, "centre_eV": -3.09, "lower_mark_eV": -5.1, "upper_mark_eV": -0.6}}, "states_at_the_fermi_level_per_eV_per_atom": 1.35, "mean_states_per_eV_per_atom_in_ranges_from_the_fermi_level": {"−1.5 to 0 eV": 1.43, "−0.3 to 0 eV": 1.53, "0 to 0.3 eV": 0.85, "0 to 1.5 eV": 0.39}, "shares_at_the_fermi_level_percent": {"Pd 4d": 78, "Pt 5d": 16, "the rest": 6}, "states_at_the_fermi_level_per_eV_per_atom_of_its_element": {"Pd 4d": 1.41, "Pt 5d": 1.7}}, "ground_state": {"method": "r²SCAN", "program": "our DFT code", "energy_above_hull_meV_per_atom": 0, "magnetic_order": "none"}, "notes_on_the_results": {"notes": ["Within 1.5 eV of the Fermi level the density of states, per eV and atom and averaged over about 0.1 eV, is highest (2.14) at the lower end of that range. Within 1.5 eV of the Fermi level it is lowest (0.24) at +0.65 eV."]}, "run_times": {"this_property": ["Our DFT code, r²SCAN single point with density of states (8 atoms, 8×8×8 k-mesh, 15×15×15 k-mesh for the density of states): 28 s on 4 vCPUs (AMD EPYC)."]}}